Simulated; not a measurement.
{"subject": "Diffusion of the Si interstitial along the coincidence interface of Si-terminated CoSi2(111) with N-terminated WC-type TaN(0001)", "series": ["Interstitials diffusing along the coincidence interface of Si-terminated CoSi2(111) with N-terminated WC-type TaN(0001), in which the moving element changes", "Diffusion of the Si interstitial along interfaces of CoSi2 (fluorite), in which the liner or cap changes"], "method": "Plane-wave PAW r²SCAN, at a cutoff of 510 eV, with no spin–orbit coupling, zero-point energy, tunnelling or entropy. The periodic cell has 189 sites and one defect, 9.9 Å from its images. Its size is fixed, as are the atoms at its second interface, 15.2 Å away through the CoSi2 and 9.9 Å on the other side. The perfect crystal's cell has 96 sites, and meshes that are about as dense. The perfect crystal's lowest form was also relaxed in r²SCAN in a cell of 324 sites. That changes its lowest energy by -0.23 eV in r²SCAN, and the segregation energies count from there. PBEsol and RPBE take r²SCAN's change. The perfect crystal's barriers are still the smaller cell's. A learned potential proposed the defect's forms and the hops between them, some of several atoms at once, from 4.5 Å into the CoSi2, where heights are negative, to 1.0 Å beyond the interface. An optimiser of ours then relaxed on r²SCAN's forces the forms that might be lowest, and the forms and saddles of the lowest routes, aiming at 0.03 eV/Å, on 4 k-points and with a Gaussian smearing of 0.25 eV. Those runs had no spin. Hops in which atoms pass from site to site in a ring round the cell, or that take an antisite about half its width from the rest of the defect, were left out. Each relaxed hop was traced from end to end, in steps that move no atom by more than about 1 Å, so a short one may have no points but its ends and its top. No frequencies were calculated. Each energy is a single point on 28 k-points, with a search for lower electronic states, extrapolated from a smearing of 0.15 eV. There the program solves a few k-points and interpolates to the rest, and the search's trials take a coarser mesh. The other methods are such single points on r²SCAN's deciding structures, on 28 k-points, scaled to their own volume of CoSi2: PBEsol (480 eV, lengths × 0.9993) and RPBE (480 eV, lengths × 1.0144). Lengths, charges and moments are r²SCAN's. A route is a chain of hops that carries the defect on without end, at least partly along the named direction, and its migration barrier is its highest point over that defect's lowest form. Forms with Si on the other element's site, beside an extra atom of that, were sought too, and a barrier counts from one if it's lowest. Hops to them weren't sought systematically, though any that turned up count, and that atom wasn't followed away. The clean interface has the crystal's composition, and a strongly bound defect may mean that a real one doesn't. Each migration barrier counts from the lowest state in its own cell, so where the interface binds the mover it can have a higher one than the crystal and still carry more.", "known_errors": "In random cases without a gap, a second search, twice as hard and on another potential, changed the easiest direction's value by 0.03 eV on average (2% of the mean value), and by over 0.1 eV in 4 of 32, and the other direction's by 0.02 eV on average (1% of the mean value), and by over 0.1 eV in 3 of 32. In tests, mostly of metals' grain boundaries, a new search in a cell of about twice the area changed the easiest direction's value by 0.15 eV on average (8% of the mean value), and by over 0.1 eV in 7 of 12, and the other direction's by 0.13 eV on average (6% of the mean value), and by over 0.1 eV in 3 of 11. One ordered boundary or interface at 0 K isn't a real one, which is more disordered and has many routes. ", "lab_check": "This sort missed its lab check, of activation energies along wires' interfaces. Differences between liners or caps were off by 0.39 eV, or 128% of their measured size. Real liners and caps are often amorphous, and ours are crystals.", "clean_interface": {"method": "r²SCAN", "surface_cells_of_wire_and_partner": [7, 12], "angle_between_their_shortest_lattice_vectors_deg": 10.9, "wire_strain_percent": 0, "partner_principal_strains_percent": [-2.2, -2.2], "wire_thickness_A": 15.2, "partner_thickness_A": 9.9, "wire_atoms_in_a_full_layer": 21, "wire_atoms_added_at_the_interface": 0, "wires_outer_layers": [{"atoms": 21, "spacing_from_the_partners_first_layer_A": 2.14}], "pairs_across_the_interface": {"Co-N": {"shortest_A": 2.03, "within_2.36_A": {"pairs_per_nm2": 7.0, "mean_A": 2.12}}, "Co-Ta": {"shortest_A": 3.08, "within_3.55_A": {"pairs_per_nm2": 3.5, "mean_A": 3.29}}, "Si-N": {"shortest_A": 1.7, "within_2.18_A": {"pairs_per_nm2": 14.0, "mean_A": 1.8}}, "Si-Ta": {"shortest_A": 2.53, "within_3.37_A": {"pairs_per_nm2": 12.8, "mean_A": 3.0}}}, "a_layer_of_the_wire": "It has 3 planes, over which its values are means. The outermost plane is 1.38 Å from the partner's first layer.", "work_of_parting_one_layer_within_the_wire_J_m2": 3.07, "found_by": "learned potentials' searches over translations and the number of the wire's formula units, with the lowest forms relaxed in r²SCAN. The orientation and termination were chosen, and the interface was kept sharp."}, "doubts": ["Some of these results are doubtful; see the notes after them."], "in_the_perfect_crystal": [{"defect": "the Si interstitial", "searched": {"PET-MAD": {"starts": 61, "forms": 1, "paths": 4}, "r²SCAN": {"forms": 4, "paths": 1}}, "forms": [{"form": "A", "antisites": ["Si on Co"], "atoms_between_sites": ["Co"], "Si_atom_farthest_off_a_site": {"neighbours_A": {"Si": [2.44, 2.45, 2.45, 2.45, 2.45, 2.46, 2.46, 2.46]}, "next_atom_beyond_those_A": 3.72, "Voronoi_volume_A3": 12.7, "from_the_nearest_Si_site_A": 2.3, "Bader_charge_e": -0.79}, "host_atoms_well_off_their_sites": 2, "over_the_lowest_form_eV": {"r²SCAN": 0.0}}, {"form": "B", "antisites": ["Si on Co"], "atoms_between_sites": ["Co"], "Si_atom_farthest_off_a_site": {"neighbours_A": {"Co": [2.23], "Si": [2.41, 2.41, 2.41, 2.42, 2.58, 2.58, 2.59, 2.59]}, "next_atom_beyond_those_A": 3.72, "Voronoi_volume_A3": 12.5, "from_the_nearest_Si_site_A": 2.28, "Bader_charge_e": -0.43}, "host_atoms_well_off_their_sites": 2, "over_the_lowest_form_eV": {"r²SCAN": 0.09}}, {"form": "C", "atoms_between_sites": ["Si"], "Si_atom_farthest_off_a_site": {"neighbours_A": {"Si": [2.47, 2.47, 2.47, 2.47, 2.47, 2.48, 2.48, 2.48], "Co": [2.54, 2.54, 2.54, 2.54, 2.54, 2.55]}, "next_atom_beyond_those_A": 4.4, "Voronoi_volume_A3": 10.5, "from_the_nearest_Si_site_A": 2.3, "Bader_charge_e": 0.46}, "host_atoms_well_off_their_sites": 1, "over_the_lowest_form_eV": {"r²SCAN": 0.97}}], "main_hops": [{"hop": 1, "between_forms": ["C", "C"], "atoms_that_move_A": [["Si", 2.25], ["Si", 2.25]], "Si_at_the_top": {"neighbours_A": {"Co": [2.12, 2.23, 2.23], "Si": [2.2, 2.3, 2.3]}, "next_atom_beyond_those_A": 2.6, "Voronoi_volume_A3": 11.8}, "top_over_its_two_ends_eV": {"r²SCAN": [2.06, 2.06]}, "top_over_the_lowest_form_eV": {"r²SCAN": 3.03}}], "lowest_route_in_any_direction": {"hops_in_a_repeat": 1, "repeat_A": 3.76, "highest_hop": 1, "migration_barrier_eV": {"r²SCAN": 3.03, "PBEsol": 2.79, "RPBE": 2.61}}}], "at_the_interface": [{"defect": "the Si interstitial", "searched": {"PET-MAD": {"starts": 381, "forms": 168, "paths": 620}, "r²SCAN": {"forms": 31, "paths": 12, "further_tops_looked_at": 16}}, "forms": [{"form": "A", "atoms_between_sites": ["Co", "Co", "Si", "Si", "Si", "Si"], "Si_atom_farthest_off_a_site": {"height_A": -0.55, "neighbours_A": {"N": [1.77, 1.88]}, "next_atom_beyond_those_A": 2.23, "Voronoi_volume_A3": 11.1, "from_the_nearest_Si_site_A": 1.8, "Bader_charge_e": 1.7}, "host_atoms_well_off_their_sites": 5, "over_the_lowest_form_eV": {"r²SCAN": 0.0}}, {"form": "B", "antisites": ["Si on Co"], "atoms_between_sites": ["Co"], "Si_atom_farthest_off_a_site": {"height_A": -0.55, "neighbours_A": {"N": [1.77, 1.88]}, "next_atom_beyond_those_A": 2.22, "Voronoi_volume_A3": 11.0, "from_the_nearest_Si_site_A": 2.23, "Bader_charge_e": 1.69}, "host_atoms_well_off_their_sites": 2, "over_the_lowest_form_eV": {"r²SCAN": 0.05}}, {"form": "C", "atoms_between_sites": ["Co", "Si", "Si"], "Si_atom_farthest_off_a_site": {"height_A": -0.19, "neighbours_A": {"N": [1.72, 1.8, 1.93], "Co": [2.14]}, "next_atom_beyond_those_A": 2.65, "Voronoi_volume_A3": 10.0, "from_the_nearest_Si_site_A": 1.79, "Bader_charge_e": 2.36}, "host_atoms_well_off_their_sites": 3, "over_the_lowest_form_eV": {"r²SCAN": 0.49}}, {"form": "D", "antisites": ["Si on Co"], "atoms_between_sites": ["Co"], "Si_atom_farthest_off_a_site": {"height_A": -0.4, "neighbours_A": {"N": [1.73, 1.8]}, "next_atom_beyond_those_A": 2.11, "Voronoi_volume_A3": 10.0, "from_the_nearest_Si_site_A": 2.1, "Bader_charge_e": 1.9}, "host_atoms_well_off_their_sites": 2, "over_the_lowest_form_eV": {"r²SCAN": 0.81}}, {"form": "E", "atoms_between_sites": ["Co", "Si", "Si", "Si", "Si"], "Si_atom_farthest_off_a_site": {"height_A": -0.56, "neighbours_A": {"N": [1.77, 1.92]}, "next_atom_beyond_those_A": 2.29, "Voronoi_volume_A3": 10.8, "from_the_nearest_Si_site_A": 1.65, "Bader_charge_e": 1.57}, "host_atoms_well_off_their_sites": 5, "over_the_lowest_form_eV": {"r²SCAN": 0.84}}, {"form": "F", "antisites": ["Si on Co"], "atoms_between_sites": ["Co", "Co", "Si", "Si"], "Si_atom_farthest_off_a_site": {"height_A": -0.53, "neighbours_A": {"N": [1.77, 1.84]}, "next_atom_beyond_those_A": 2.16, "Voronoi_volume_A3": 10.2, "from_the_nearest_Si_site_A": 1.95, "Bader_charge_e": 1.93}, "host_atoms_well_off_their_sites": 4, "over_the_lowest_form_eV": {"r²SCAN": 0.9}}, {"form": "G", "atoms_between_sites": ["Co", "Si", "Si"], "Si_atom_farthest_off_a_site": {"height_A": -0.77, "neighbours_A": {"N": [1.68]}, "next_atom_beyond_those_A": 2.12, "Voronoi_volume_A3": 12.4, "from_the_nearest_Si_site_A": 1.74}, "host_atoms_well_off_their_sites": 3, "over_the_lowest_form_eV": {"r²SCAN": 1.04}}, {"form": "H", "atoms_between_sites": ["Co", "Co", "Si", "Si", "Si", "Si"], "Si_atom_farthest_off_a_site": {"height_A": -0.8, "neighbours_A": {"N": [1.71]}, "next_atom_beyond_those_A": 2.2, "Voronoi_volume_A3": 12.1, "from_the_nearest_Si_site_A": 1.49}, "host_atoms_well_off_their_sites": 5, "over_the_lowest_form_eV": {"r²SCAN": 1.06}}, {"form": "I", "atoms_between_sites": ["Co", "Co", "Co", "Co", "Si", "Si", "Si", "Si", "Si", "Si"], "Si_atom_farthest_off_a_site": {"height_A": -0.13, "neighbours_A": {"N": [1.76, 1.79, 1.81]}, "next_atom_beyond_those_A": 2.2, "Voronoi_volume_A3": 8.8, "from_the_nearest_Si_site_A": 1.9, "Bader_charge_e": 2.23}, "host_atoms_well_off_their_sites": 5, "over_the_lowest_form_eV": {"r²SCAN": 1.08}}, {"form": "J", "atoms_between_sites": ["Co", "Co", "Co", "Si", "Si", "Si", "Si"], "Si_atom_farthest_off_a_site": {"height_A": -0.1, "neighbours_A": {"N": [1.74, 1.77, 1.82]}, "next_atom_beyond_those_A": 2.16, "Voronoi_volume_A3": 8.6, "from_the_nearest_Si_site_A": 1.57, "Bader_charge_e": 2.39}, "host_atoms_well_off_their_sites": 4, "over_the_lowest_form_eV": {"r²SCAN": 1.1}}, {"form": "K", "atoms_between_sites": ["Co", "Si", "Si", "Si", "Si"], "Si_atom_farthest_off_a_site": {"height_A": -0.68, "neighbours_A": {"N": [1.65]}, "next_atom_beyond_those_A": 2.17, "Voronoi_volume_A3": 9.8, "from_the_nearest_Si_site_A": 1.46, "Bader_charge_e": 1.26}, "host_atoms_well_off_their_sites": 5, "over_the_lowest_form_eV": {"r²SCAN": 1.18}}, {"form": "L", "atoms_between_sites": ["Si", "Si", "Si"], "Si_atom_farthest_off_a_site": {"height_A": -0.22, "neighbours_A": {"N": [1.73, 1.83, 1.88]}, "next_atom_beyond_those_A": 2.27, "Voronoi_volume_A3": 9.0, "from_the_nearest_Si_site_A": 1.93, "Bader_charge_e": 2.22}, "host_atoms_well_off_their_sites": 2, "over_the_lowest_form_eV": {"r²SCAN": 1.35}}, {"form": "M", "atoms_between_sites": ["Si", "Si"], "Si_atom_farthest_off_a_site": {"height_A": -0.23, "neighbours_A": {"N": [1.73, 1.87, 1.89], "Co": [2.04]}, "next_atom_beyond_those_A": 2.41, "Voronoi_volume_A3": 9.4, "from_the_nearest_Si_site_A": 1.99, "Bader_charge_e": 2.48}, "host_atoms_well_off_their_sites": 2, "over_the_lowest_form_eV": {"r²SCAN": 1.69}}, {"form": "N", "atoms_between_sites": ["Co", "Si", "Si", "Si", "Si"], "Si_atom_farthest_off_a_site": {"height_A": -0.21, "neighbours_A": {"N": [1.72, 1.8, 1.98], "Co": [2.02]}, "next_atom_beyond_those_A": 2.36, "Voronoi_volume_A3": 9.3, "from_the_nearest_Si_site_A": 1.9, "Bader_charge_e": 2.49}, "host_atoms_well_off_their_sites": 4, "over_the_lowest_form_eV": {"r²SCAN": 2.05}}], "main_hops": [{"hop": 1, "between_forms": ["K", "J"], "atoms_that_move_A": [["Si", 1.56]], "Si_at_the_top": {"height_A": -0.5, "neighbours_A": {"N": [1.68]}, "next_atom_beyond_those_A": 2.23, "Voronoi_volume_A3": 9.4, "Bader_charge_e": 1.28}, "top_over_its_two_ends_eV": {"r²SCAN": [0.72, 0.81]}, "top_over_the_lowest_form_eV": {"r²SCAN": 1.9}}, {"hop": 2, "between_forms": ["M", "L"], "atoms_that_move_A": [["Si", 1.4]], "Si_at_the_top": {"height_A": -0.37, "neighbours_A": {"N": [1.69, 1.83], "Co": [2.04]}, "next_atom_beyond_those_A": 2.34, "Voronoi_volume_A3": 10.0, "Bader_charge_e": 2.13}, "top_over_its_two_ends_eV": {"r²SCAN": [0.29, 0.62]}, "top_over_the_lowest_form_eV": {"r²SCAN": 1.98}}, {"hop": 3, "between_forms": ["N", "I"], "atoms_that_move_A": [["Si", 1.36]], "Si_at_the_top": {"height_A": -0.28, "neighbours_A": {"N": [1.7, 1.77], "Co": [2.01]}, "next_atom_beyond_those_A": 2.34, "Voronoi_volume_A3": 9.6, "Bader_charge_e": 2.34}, "top_over_its_two_ends_eV": {"r²SCAN": [0.05, 1.02]}, "top_over_the_lowest_form_eV": {"r²SCAN": 2.1}}, {"hop": 4, "between_forms": ["M", "N"], "atoms_that_move_A": [["Si", 1.0]], "Si_at_the_top": {"height_A": -0.61, "neighbours_A": {"N": [1.74, 2.05]}, "next_atom_beyond_those_A": 2.28, "Voronoi_volume_A3": 10.4, "Bader_charge_e": 1.64}, "top_over_its_two_ends_eV": {"r²SCAN": [0.51, 0.15]}, "top_over_the_lowest_form_eV": {"r²SCAN": 2.2}}], "lowest_route_along_[-101]": {"hops_in_a_repeat": 12, "repeat_A": {"[-101]": 9.4, "[1-21]": 3.26}, "highest_hop": 4, "migration_barrier_eV": {"r²SCAN": 2.2, "PBEsol": 2.08, "RPBE": 2.28}}, "lowest_route_along_[1-21]": {"hops_in_a_repeat": 12, "repeat_A": {"[-101]": 9.4, "[1-21]": 3.26}, "highest_hop": 4, "migration_barrier_eV": {"r²SCAN": 2.2, "PBEsol": 2.08, "RPBE": 2.28}}}], "result": {"in the perfect crystal": {"migration_barrier_eV": {"r²SCAN": 3.03, "PBEsol": 2.79, "RPBE": 2.61}}, "along [-101]": {"migration_barrier_eV": {"r²SCAN": 2.2, "PBEsol": 2.08, "RPBE": 2.28}}, "along [1-21]": {"migration_barrier_eV": {"r²SCAN": 2.2, "PBEsol": 2.08, "RPBE": 2.28}}, "segregation_energy_eV_negative_if_bound": {"r²SCAN": -1.88, "PBEsol": -1.84, "RPBE": -1.91}, "easiest_top_over_the_lowest_state_in_the_perfect_crystal_eV": {"r²SCAN": 0.31, "PBEsol": 0.24, "RPBE": 0.36}, "easiest_direction_less_the_perfect_crystal_eV": {"r²SCAN": -0.83, "PBEsol": -0.71, "RPBE": -0.34}, "agreement": "The methods agree on the sign. In r²SCAN, PBEsol and RPBE the migration barrier is lower along the interface. They span 0.49 eV, or 59% of the largest.", "with_the_segregation_energy_counted": {"about": "That difference plus the segregation energy is the change in the activation energy of the flux that this defect carries, while it's dilute and in equilibrium with the perfect crystal. A strongly bound one soon fills its sites, and then gains less. Another defect may carry more.", "easiest_direction_less_the_perfect_crystal_eV": {"r²SCAN": -2.72, "PBEsol": -2.55, "RPBE": -2.25}, "agreement": "The methods agree on the sign. In r²SCAN, PBEsol and RPBE that flux has a lower activation energy along the interface. They span 0.47 eV, or 17% of the largest."}, "log10_rates": {"about": "The common logarithm of (kT/h) exp(−E/kT), per second, with that migration barrier as E. The prefactor is assumed, and entropies and correlation are left out, so it may be off by a few powers of ten. It's for a defect that is already there.", "at_100_C": {"easiest direction": {"r²SCAN": -16.8, "PBEsol": -15.2, "RPBE": -17.9, "spread": 2.7}, "perfect crystal": {"r²SCAN": -28.0, "PBEsol": -24.8, "RPBE": -22.4, "spread": 5.6}}, "at_400_C": {"easiest direction": {"r²SCAN": -3.3, "PBEsol": -2.4, "RPBE": -3.9, "spread": 1.5}, "perfect crystal": {"r²SCAN": -9.5, "PBEsol": -7.7, "RPBE": -6.4, "spread": 3.1}}}}, "structures": {"of": "the Si interstitial, at the interface, relaxed in r²SCAN", "cell_A": [[9.3964, 3.255, 0.0], [-7.5171, 6.51, 0.0], [-0.7754, 0.2275, 25.0582]], "interface_at_z_A": 12.53, "symbols": "Co Co Co Co Co Co Co Ta Ta Ta Ta Ta Ta Ta Ta Ta Ta Ta Ta N N N N N N N N N N N N Si Si Si Si Si Si Si Si Si Si Si Si Si Si Co Co Co Co Co Co Co Co Co Co Co Co Co Co Co Co Co Co Co Co Co Co Co Co Co Co Co Co N N N N N N N N N N N N Ta Ta Ta Ta Ta Ta Ta Ta Ta Ta Ta Ta N N N N N N N N N N N N Ta Ta Ta Ta Ta Ta Ta Ta Ta Ta Ta Ta N N N N N N N N N N N N Si Si Si Si Si Si Si Si Si Si Si Si Si Si Si Si Si Si Si Si Si Si Si Si Si Si Si Si Si Si Si Si Si Si Si Si Si Si Si Si Si Si Si Si Si Si Si Si Si Si Si Si Si Si Si Si Si", "lowest_form_A": [[6.92, 2.9, 23.79], [-4.01, 3.24, 24.41], [-6.06, 6.5, 23.66], [-0.22, 3.02, 23.9], [-2.21, 6.38, 23.61], [3.49, 3.05, 23.75], [1.75, 6.31, 23.8], [0.34, 1.65, 20.4], [-3.5, 4.88, 20.4], [-2.52, 2.18, 20.39], [0.32, 9.25, 20.28], [-6.31, 5.42, 20.39], [4.04, 5.92, 20.4], [5.02, 3.21, 20.4], [1.24, 6.48, 20.29], [2.19, 3.77, 20.4], [-4.4, 7.58, 20.32], [-1.62, 7.06, 20.34], [-0.64, 4.39, 20.41], [-1.22, 1.07, 21.62], [-5.1, 4.27, 21.66], [5.32, 4.85, 21.65], [-1.12, 8.68, 21.72], [1.47, 8.1, 21.56], [2.38, 5.4, 21.76], [3.46, 2.63, 21.77], [-0.35, 6.09, 21.67], [0.6, 3.31, 21.8], [-5.9, 7.04, 21.73], [-3.16, 6.54, 21.75], [-2.22, 3.82, 21.66], [-0.59, 0.9, 23.2], [-2.21, 4.07, 23.35], [-4.24, 7.51, 22.83], [1.65, 4.19, 22.98], [0.08, 7.57, 22.54], [5.31, 4.47, 23.31], [3.68, 7.44, 23.27], [-2.16, 1.92, 24.7], [-4.09, 5.49, 24.52], [1.62, 2.03, 24.68], [-0.27, 5.27, 24.54], [-2.31, 8.39, 24.72], [3.48, 5.18, 24.72], [1.52, 8.48, 24.53], [2.32, 8.21, 1.76], [-1.38, 1.62, 1.88], [-3.29, 4.88, 1.68], [2.36, 1.66, 1.86], [0.47, 4.95, 1.77], [-1.45, 8.13, 1.86], [4.18, 4.91, 1.9], [4.19, 7.1, 4.89], [0.49, 0.57, 4.97], [-1.38, 3.83, 4.87], [-3.31, 7.02, 4.88], [2.32, 3.84, 4.91], [0.51, 7.07, 4.93], [6.11, 3.8, 4.86], [6.18, 5.95, 7.75], [-5.16, 5.93, 8.14], [0.53, 2.77, 8.1], [-1.36, 6.05, 7.98], [4.22, 2.66, 7.83], [2.41, 5.93, 8.21], [0.47, 9.26, 7.98], [-1.64, 1.72, 11.08], [-3.62, 5.03, 10.45], [2.4, 1.83, 11.09], [1.64, 4.18, 10.3], [-1.65, 8.42, 11.11], [3.96, 5.16, 10.47], [1.97, 8.32, 11.22], [-1.19, 1.08, 13.12], [-5.06, 4.26, 13.27], [5.36, 4.8, 13.26], [-1.2, 8.55, 13.12], [1.5, 8.11, 13.18], [2.52, 5.36, 13.34], [3.35, 2.82, 13.2], [-0.17, 5.96, 13.08], [0.55, 3.38, 13.32], [-6.07, 7.12, 13.26], [-3.19, 6.53, 13.27], [-2.24, 3.84, 13.33], [0.27, 1.7, 14.58], [-3.5, 4.9, 14.55], [-2.51, 2.16, 14.54], [0.29, 9.24, 14.52], [-6.29, 5.42, 14.52], [4.08, 5.93, 14.58], [5.01, 3.2, 14.53], [1.28, 6.49, 14.58], [2.14, 3.8, 14.67], [-4.45, 7.63, 14.52], [-1.6, 7.03, 14.55], [-0.68, 4.38, 14.63], [-1.27, 1.1, 16.02], [-5.04, 4.33, 16.02], [5.32, 4.86, 16.03], [-1.27, 8.67, 16.01], [1.55, 8.14, 16.01], [2.5, 5.42, 16.07], [3.43, 2.7, 16.04], [-0.33, 5.98, 16.05], [0.58, 3.28, 16.09], [-5.98, 7.06, 16.02], [-3.17, 6.52, 16.01], [-2.23, 3.8, 16.04], [0.29, 1.63, 17.48], [-3.48, 4.88, 17.47], [-2.53, 2.17, 17.47], [0.3, 9.23, 17.43], [-6.28, 5.42, 17.45], [4.06, 5.96, 17.48], [5.0, 3.25, 17.46], [1.24, 6.51, 17.45], [2.18, 3.79, 17.5], [-4.41, 7.59, 17.45], [-1.59, 7.05, 17.45], [-0.66, 4.35, 17.5], [-1.26, 1.1, 18.89], [-5.05, 4.33, 18.91], [5.31, 4.86, 18.92], [-1.27, 8.68, 18.87], [1.55, 8.14, 18.85], [2.49, 5.4, 18.9], [3.44, 2.7, 18.9], [-0.34, 5.98, 18.88], [0.61, 3.27, 18.93], [-5.98, 7.04, 18.9], [-3.16, 6.5, 18.88], [-2.22, 3.81, 18.93], [-5.21, 6.05, 0.99], [0.49, 2.77, 1.1], [-1.38, 6.01, 0.97], [4.21, 2.77, 1.09], [2.35, 6.04, 1.03], [0.42, 9.24, 1.04], [6.09, 5.91, 1.45], [0.5, 0.57, 2.65], [-1.38, 3.85, 2.6], [-3.31, 7.03, 2.6], [2.3, 3.83, 2.63], [0.47, 7.1, 2.62], [6.1, 3.76, 2.63], [4.17, 7.13, 2.61], [-3.3, 4.88, 4.06], [2.35, 1.65, 4.15], [0.48, 4.93, 4.09], [-1.4, 8.12, 4.15], [4.2, 4.9, 4.17], [2.34, 8.19, 4.1], [-1.38, 1.64, 4.16], [-5.18, 5.98, 5.74], [0.48, 2.74, 5.7], [-1.4, 6.0, 5.65], [4.22, 2.7, 5.57], [2.35, 5.99, 5.73], [0.48, 9.24, 5.66], [6.1, 5.99, 5.52], [-1.32, 3.83, 7.14], [-3.3, 7.04, 7.14], [2.35, 3.79, 7.16], [0.54, 7.1, 7.22], [6.14, 3.74, 7.1], [4.19, 7.07, 7.16], [0.5, 0.57, 7.26], [-3.21, 4.84, 8.36], [2.39, 1.63, 8.76], [0.39, 4.97, 8.64], [-1.45, 8.22, 8.74], [4.35, 4.82, 8.36], [2.26, 8.2, 8.84], [-1.44, 1.67, 8.72], [0.32, 2.45, 10.33], [-1.63, 6.17, 10.23], [4.12, 2.89, 10.06], [2.07, 6.32, 10.45], [0.25, 9.37, 10.23], [5.99, 6.05, 10.02], [-5.53, 6.18, 10.41], [-2.06, 3.97, 11.63], [-3.43, 6.93, 11.63], [0.22, 4.49, 11.98], [0.06, 7.53, 12.26], [5.66, 4.25, 11.64], [4.12, 7.25, 11.58], [-7.32, 7.15, 12.03], [2.93, 4.18, 12.15]], "top_of_the_easiest_route_A": [[6.92, 2.9, 23.79], [-4.01, 3.24, 24.41], [-6.06, 6.5, 23.66], [-0.22, 3.02, 23.9], [-2.21, 6.38, 23.61], [3.49, 3.05, 23.75], [1.75, 6.31, 23.8], [0.34, 1.65, 20.4], [-3.5, 4.88, 20.4], [-2.52, 2.18, 20.39], [0.32, 9.25, 20.28], [-6.31, 5.42, 20.39], [4.04, 5.92, 20.4], [5.02, 3.21, 20.4], [1.24, 6.48, 20.29], [2.19, 3.77, 20.4], [-4.4, 7.58, 20.32], [-1.62, 7.06, 20.34], [-0.64, 4.39, 20.41], [-1.22, 1.07, 21.62], [-5.1, 4.27, 21.66], [5.32, 4.85, 21.65], [-1.12, 8.68, 21.72], [1.47, 8.1, 21.56], [2.38, 5.4, 21.76], [3.46, 2.63, 21.77], [-0.35, 6.09, 21.67], [0.6, 3.31, 21.8], [-5.9, 7.04, 21.73], [-3.16, 6.54, 21.75], [-2.22, 3.82, 21.66], [-0.59, 0.9, 23.2], [-2.21, 4.07, 23.35], [-4.24, 7.51, 22.83], [1.65, 4.19, 22.98], [0.08, 7.57, 22.54], [5.31, 4.47, 23.31], [3.68, 7.44, 23.27], [-2.16, 1.92, 24.7], [-4.09, 5.49, 24.52], [1.62, 2.03, 24.68], [-0.27, 5.27, 24.54], [-2.31, 8.39, 24.72], [3.48, 5.18, 24.72], [1.52, 8.48, 24.53], [2.34, 8.2, 1.75], [-1.37, 1.62, 1.88], [-3.28, 4.89, 1.68], [2.38, 1.66, 1.86], [0.49, 4.95, 1.76], [-1.44, 8.13, 1.86], [4.19, 4.91, 1.91], [4.24, 7.1, 4.88], [0.53, 0.54, 4.92], [-1.37, 3.82, 4.8], [-3.28, 7.05, 4.89], [2.38, 3.82, 4.91], [0.54, 7.07, 4.87], [6.13, 3.79, 4.89], [6.18, 5.95, 7.79], [-5.1, 5.95, 8.13], [0.52, 2.69, 7.92], [-1.32, 6.01, 7.82], [4.3, 2.74, 8.02], [2.44, 5.95, 8.05], [0.52, 9.22, 7.92], [-1.52, 1.66, 11.01], [-3.62, 5.18, 10.35], [2.35, 1.93, 11.01], [0.78, 4.6, 10.72], [-1.24, 8.07, 11.08], [4.72, 4.98, 11.13], [2.0, 8.14, 11.23], [-1.34, 1.03, 13.02], [-4.88, 4.31, 13.18], [5.33, 4.82, 13.16], [-1.28, 8.72, 13.11], [1.57, 8.1, 13.2], [2.5, 5.33, 13.29], [3.3, 2.79, 13.2], [-0.3, 5.99, 13.3], [0.48, 3.26, 13.34], [-6.11, 7.08, 13.26], [-3.15, 6.49, 13.15], [-2.13, 3.85, 13.18], [0.24, 1.63, 14.6], [-3.46, 4.9, 14.71], [-2.54, 2.17, 14.55], [0.3, 9.19, 14.5], [-6.27, 5.4, 14.52], [4.08, 5.93, 14.54], [4.94, 3.23, 14.54], [1.27, 6.5, 14.55], [2.1, 3.78, 14.63], [-4.47, 7.62, 14.5], [-1.6, 7.08, 14.53], [-0.66, 4.4, 14.66], [-1.3, 1.09, 16.03], [-5.04, 4.32, 16.04], [5.3, 4.87, 16.02], [-1.28, 8.68, 16.0], [1.56, 8.14, 16.0], [2.5, 5.41, 16.05], [3.4, 2.7, 16.03], [-0.33, 5.99, 16.04], [0.57, 3.26, 16.09], [-5.99, 7.05, 16.01], [-3.17, 6.54, 16.03], [-2.22, 3.8, 16.08], [0.28, 1.63, 17.48], [-3.48, 4.88, 17.51], [-2.54, 2.17, 17.48], [0.29, 9.22, 17.43], [-6.29, 5.42, 17.45], [4.05, 5.96, 17.48], [4.99, 3.25, 17.46], [1.24, 6.51, 17.45], [2.17, 3.79, 17.49], [-4.42, 7.59, 17.45], [-1.59, 7.06, 17.45], [-0.66, 4.34, 17.51], [-1.26, 1.1, 18.89], [-5.05, 4.33, 18.92], [5.31, 4.86, 18.92], [-1.27, 8.68, 18.87], [1.55, 8.14, 18.84], [2.49, 5.4, 18.89], [3.44, 2.71, 18.9], [-0.34, 5.98, 18.88], [0.61, 3.26, 18.93], [-5.98, 7.04, 18.9], [-3.16, 6.5, 18.89], [-2.22, 3.81, 18.93], [-5.2, 6.05, 0.98], [0.5, 2.76, 1.1], [-1.37, 6.01, 0.97], [4.23, 2.77, 1.08], [2.37, 6.04, 1.02], [0.43, 9.23, 1.03], [6.11, 5.91, 1.45], [0.52, 0.57, 2.62], [-1.36, 3.85, 2.56], [-3.29, 7.04, 2.61], [2.32, 3.82, 2.62], [0.48, 7.09, 2.58], [6.11, 3.76, 2.65], [4.2, 7.13, 2.6], [-3.27, 4.9, 4.05], [2.38, 1.65, 4.14], [0.52, 4.91, 4.08], [-1.38, 8.13, 4.14], [4.24, 4.9, 4.18], [2.38, 8.17, 4.08], [-1.36, 1.61, 4.16], [-5.13, 5.98, 5.72], [0.51, 2.72, 5.61], [-1.36, 5.98, 5.56], [4.25, 2.72, 5.67], [2.39, 5.98, 5.68], [0.51, 9.23, 5.63], [6.14, 5.99, 5.54], [-1.31, 3.79, 7.06], [-3.25, 7.11, 7.17], [2.42, 3.8, 7.18], [0.58, 7.08, 7.15], [6.15, 3.77, 7.16], [4.25, 7.05, 7.15], [0.55, 0.51, 7.19], [-3.14, 4.84, 8.28], [2.42, 1.69, 8.73], [0.48, 4.89, 8.53], [-1.35, 8.12, 8.73], [4.38, 4.92, 8.77], [2.32, 8.13, 8.8], [-1.41, 1.62, 8.64], [0.38, 2.49, 10.12], [-1.38, 5.93, 10.1], [4.39, 2.85, 10.29], [2.48, 5.99, 10.3], [0.41, 9.29, 10.14], [6.27, 6.21, 10.04], [-5.54, 6.23, 10.33], [-0.67, 3.53, 12.06], [-3.32, 7.16, 11.45], [2.8, 4.1, 12.03], [0.34, 6.54, 11.79], [6.37, 3.72, 12.2], [4.11, 7.24, 11.48], [-7.21, 7.05, 11.92], [-3.23, 4.87, 12.32]]}, "notes_on_the_results": {"doubts": ["For the Si interstitial, at the interface: its route along [-101] passes a form with an atom on another element's site, and such routes weren't sought systematically.", "For the Si interstitial, at the interface: its route along [1-21] passes a form with an atom on another element's site, and such routes weren't sought systematically.", "For the Si interstitial, in the perfect crystal: its lowest form has an atom on another element's site, and might come apart."]}, "run_times": ["search for forms and paths on the learned potential PET-MAD (190 atoms): 15,156 s on 16 vCPUs (AMD EPYC).", "r²SCAN relaxations of forms, paths and saddles in the DFT code, 54 runs (97 to 190 atoms): 170 to 8,070 s each on 8 vCPUs (AMD EPYC, AMD EPYC 9755, Intel Xeon).", "search for forms and paths on the learned potential PET-MAD, 13 runs (97 to 190 atoms): 2 to 3,058 s each on 8 vCPUs (AMD EPYC, Intel Xeon).", "r²SCAN relaxations of forms, paths and saddles in the DFT code, in which at least one calculation stopped for want of memory: 922 s on 8 vCPUs (Intel Xeon).", "r²SCAN relaxations of forms, paths and saddles in the DFT code (190 atoms): 1,141 s on 16 vCPUs (Intel Xeon).", "r²SCAN single point, with a search for lower electronic states, in the DFT code, 18 runs (190 atoms): 1,212 to 5,815 s each on 16 vCPUs (AMD EPYC, Intel Xeon).", "PBEsol stresses of the perfect crystal, for its lattice, in the DFT code (3 atoms): 6 s on 16 vCPUs (AMD EPYC).", "PBEsol single point, with a search for lower electronic states, in the DFT code, 4 runs (189 to 190 atoms): 29 to 33 s each on one H100.", "RPBE stresses of the perfect crystal, for its lattice, in the DFT code (3 atoms): 6 s on 16 vCPUs (AMD EPYC).", "RPBE single point, with a search for lower electronic states, in the DFT code, 3 runs (190 atoms): 30 to 32 s each on one H100.", "r²SCAN single point, with a search for lower electronic states, in the DFT code (189 atoms): 76 s on one H200.", "RPBE single point, with a search for lower electronic states, in the DFT code (189 atoms): 30 s on one H200.", "r²SCAN single point, with a search for lower electronic states, in the DFT code, 6 runs (96 to 97 atoms): 333 to 702 s each on 8 vCPUs (AMD EPYC).", "PBEsol single point, with a search for lower electronic states, in the DFT code, 3 runs (96 to 97 atoms): 216 to 219 s each on 8 vCPUs (AMD EPYC).", "RPBE single point, with a search for lower electronic states, in the DFT code, 3 runs (96 to 97 atoms): 174 to 237 s each on 8 vCPUs (AMD EPYC).", "r²SCAN relaxation (97 atoms): 82 s on 8 vCPUs (AMD EPYC).", "r²SCAN relaxation (325 atoms): 16 s on one H100.", "r²SCAN single point, with a search for lower electronic states, in the DFT code, 2 runs (324 to 325 atoms): 81 to 88 s each on one H100."]}